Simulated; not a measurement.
{"formula": "BiU2O2", "space_group": "I4/mmm", "property": "plasma frequency and Fermi velocity", "method": {"name": "r²SCAN", "program": "The DFT code and BoltzTraP2 26.3.1", "known_error": "In our tests on 28 metals, its plasma frequencies missed the measured ones by 13% in the median and were mostly too high, most of all in the magnets Fe and FeSn, at 1.7 and 2.6 times the measured."}, "notes": ["In reality an actinide's 5f bands are much changed by spin–orbit coupling and by correlation, which are left out, so these figures are only a rough guide wherever those bands reach the Fermi level.", "These are the figures of the magnetic order that is given, and can change much with that order.", "The remaining notes are on the crystal's structure and ground state.", "A partly filled 5f shell has several states in r²SCAN, and a calculation can end in one that is up to 0.1 eV per atom above the lowest, with another gap and another ranking of the magnetic orders. In our tests, r²SCAN's volumes for metals with moments on uranium ran from 4% too small to 7% too large.", "Spin–orbit coupling, which is left out, splits the 5f bands of uranium, and DFT can miss strong correlation in them, so the real states at the Fermi level may be quite different.", "Without a U, r²SCAN can turn an insulating oxide or halide with moments into a metal.", "r²SCAN can give a metal moments that are too large, or that the real one lacks, and can choose the wrong order."], "caution": "The crystal's structure or ground state is in some doubt; see the notes after the results.", "structure": {"cell": {"a": 3.993, "c": 12.815}, "sites": [["Bi", "2a", 0, 0, 0], ["U", "4e", 0, 0, 0.3459], ["O", "4d", 0, 0.5, 0.25]], "relaxed_in": "r²SCAN", "starting_structure": "a guess, made by putting other elements into another crystal's structure, and relaxing or resizing it with learned potentials"}, "values": {"plasma_frequency_eV": 1.45, "rms_fermi_velocity_1e5_m_per_s": 1.56, "resistivity_times_mean_free_path_1e-16_ohm_m2": 40.4, "lowest_plasma_frequency_eV": 1.01, "highest_plasma_frequency_eV": 1.63, "resistivity_times_mean_free_path_along_best_axis_1e-16_ohm_m2": 33.4, "resistivity_times_mean_free_path_along_worst_axis_1e-16_ohm_m2": 69.1, "spin_polarisation_of_current_percent": 100}, "ground_state": {"method": "r²SCAN", "program": "dft", "energy_above_hull_meV_per_atom": null, "magnetic_order": "ferromagnetic"}, "notes_on_the_results": {"notes": ["BoltzTraP2 interpolated the bands from 1124 irreducible k-points. The sums over the Fermi surface are at 300 K, without spin–orbit coupling, averaged over the domains of the orbitals' order. The plasma frequency is Drude's, unscreened. All electrons are taken to have one mean free path λ, which isn't calculated. Correlations that make electrons heavier are left out.", "The plasma frequency is 1.63 eV in the ab plane and 1.01 along c, with a root mean square of 1.45.", "The resistivity times λ is 33.4 × 10⁻¹⁶ Ω m² in the ab plane and 69.1 along c, with a harmonic mean of 40.4.", "The mean plasma frequency is 1.45 eV for the majority spin and 0.03 eV for the minority spin, which add in squares. In these sums the two spins have 0.67 and 0.00 states per eV and atom. With one relaxation time, the current's spin polarisation is 100%, in favour of the majority spin.", "The remaining notes are on the crystal's structure and ground state.", "The ground state's moments on uranium are the spins alone, without the orbital moments that spin–orbit coupling brings. The real moments on uranium, and their order, may be quite different, and in many such metals they vanish.", "An order of the f orbitals strains the crystal by up to 0.4% and shifts atoms by up to 0.02 Å, which is averaged out in the structure that is given.", "The f electrons can settle in several states here, and a plain start needn't reach the lowest. So after a first relaxation and search of the magnetic orders, the DFT code searched for it, on coarse settings and with no symmetry imposed. The r²SCAN structure and order were then found again, starting from that search's orbitals, which may have less symmetry than the structure that is given. A lower state may still exist, as in a larger cell. The crystal isn't compared with competing phases, since their orbitals weren't searched in that way. The ground state wasn't run with spin–orbit coupling, since such a run can't be started from chosen orbitals here."]}, "run_times": {"this_property": ["r²SCAN single point with band energies, 3 runs (5 atoms, 924 k-points, spin-polarised): from 12 min (bands at 320 k-points) to 15 min (bands at 1,124 k-points) on 4 vCPUs (Intel Xeon), summing to 41 min.", "BoltzTraP2, band interpolation and Boltzmann transport, 2 runs (5 atoms, 6 bands): 8 s (422 irreducible k-points) and 15 s (1,124 irreducible k-points) on 4 vCPUs (Intel Xeon).", "Together these used 2.8 vCPU-hours."]}}